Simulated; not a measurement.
{"formula": "Ca6PdO8", "space_group": "Fm-3m", "property": "effective masses", "method": {"name": "r²SCAN without spin–orbit coupling or phonons, as the bare bands' conductivity masses, averaged over each edge's carriers at 300 K", "program": "The DFT code and BoltzTraP2 26.3.1", "known_error": "We have no test on the edges of a gap that may lie between d levels, whose masses depend strongly on the functional."}, "notes": ["The distance to the next band is the least at one k-point, among the states within 0.1 eV of the edge.", "The remaining notes are on the crystal's structure and ground state.", "In our tests on compounds of Rh, Ir, Pd, Pt or Au with oxygen or a halogen, the gap in r²SCAN was typically 30 to 50% narrower than HSE06's, which may itself be too wide."], "caution": "Some of these results are doubtful; see the notes after them.", "structure": {"cell": {"a": 9.435}, "sites": [["Ca", "24d", 0, 0.25, 0.25], ["Pd", "4a", 0, 0, 0], ["O", "8c", 0.25, 0.25, 0.25], ["O", "24e", 0.2195, 0, 0]], "relaxed_in": "r²SCAN", "starting_structure": "a guess, made by putting other elements into another crystal's structure, and relaxing or resizing it with learned potentials"}, "values": {"electron_mass_mₑ": 1.0, "electron_density_of_states_mass_mₑ": 2.0, "effective_density_of_conduction_states_at_300_K_per_cm3": 7e+19, "conduction_bottom_at": "X", "distance_to_the_next_conduction_band_eV": 0.64, "hole_mass_mₑ": 2.6, "hole_density_of_states_mass_mₑ": 10, "effective_density_of_valence_states_at_300_K_per_cm3": 8.2e+20, "valence_top_at": "X", "distance_to_the_next_valence_band_eV": 0.0}, "ground_state": {"method": "r²SCAN", "program": "dft", "energy_above_hull_meV_per_atom": 0, "magnetic_order": "none"}, "notes_on_the_results": {"notes": ["Two bands meet at the valence top.", "The gap of these bands, 1.90 eV, is well under HSE06's with spin–orbit coupling, 3.22, so their edges may be other states than the real ones, or have other shapes."]}, "run_times": {"this_property": ["r²SCAN single point with band energies (15 atoms, 4×4×4 k-mesh, bands at 16 k-points): 7 s on 4 vCPUs (AMD EPYC).", "r²SCAN single point with band energies, 4 runs (15 atoms, 4×4×4 k-mesh): from 5 s (bands at 73 k-points) to 22 s (bands at 136 k-points) on 16 vCPUs, summing to 56 s.", "BoltzTraP2, band interpolation and Boltzmann transport (15 atoms, 4 bands, 201 irreducible k-points): 5 s on 4 vCPUs (Intel Xeon).", "Together these used 16 vCPU-minutes."]}}